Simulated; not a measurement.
{"series": "The slip by 1/3[1 -1 0 0] on (0 0 0 1), in the glide set in wurtzite GaN, by biaxial strain", "what_changes": "the biaxial strain", "about": "These values are gathered from the members' own records, and the series may have further members that aren't given here. A pair of members is compared in the methods that have both. The methods disagree on it if two put it in opposite orders, each by more than any stated margin, and it's otherwise too close to tell if one is within that margin. Signs are counted likewise. A percentage is null where the mean size is within the margin. Agreement between methods doesn't show that they're right.", "quantities": [{"quantity": "the highest energy on the straight path, in mJ/m²", "methods_and_checks": [{"for": ["−2% of biaxial strain", "+2% of biaxial strain"], "about": "r²SCAN relaxed a member in the DFT code, with plane waves and PAW, and any other functional is a single point on that structure, scaled to its own volume but for HSE06 and TASK. The strain lies in the fault's plane, and the crystal is free along the normal. The energy of slip hasn't been checked against measurements. The effect of strain or of carriers hasn't been checked against measurements."}, {"for": ["none"], "about": "r²SCAN relaxed a member in the DFT code, with plane waves and PAW, and any other functional is a single point on that structure, scaled to its own volume but for HSE06 and TASK. The energy of slip hasn't been checked against measurements."}], "members": [{"member": "−2% of biaxial strain", "r2SCAN": 2118.0, "HSE06": 2153.0, "PBEsol": 2023.0, "LDA": 2147.0}, {"member": "none", "r2SCAN": 1913.0, "HSE06": 1946.0, "PBEsol": 1836.0, "LDA": 1952.0}, {"member": "+2% of biaxial strain", "r2SCAN": 1706.0, "HSE06": 1735.0, "PBEsol": 1645.0, "LDA": 1752.0}], "agreement": {"margin": 5.0, "all methods": {"on_each_member's_sign": {"agree": 3, "disagree": 0}, "on_each_pair's_order": {"agree": 3, "disagree": 0}}, "HSE06 against r2SCAN": {"on_each_member's_sign": {"agree": 3, "disagree": 0}, "on_each_pair's_order": {"agree": 3, "disagree": 0}, "mean_difference": 32.3, "mean_absolute_difference_as_percent_of_the_mean_size": 1.7, "mean_absolute_difference_in_changes_between_members_as_percent_of_their_mean_size": 1.5}, "PBEsol against r2SCAN": {"on_each_member's_sign": {"agree": 3, "disagree": 0}, "on_each_pair's_order": {"agree": 3, "disagree": 0}, "mean_difference": -77.7, "mean_absolute_difference_as_percent_of_the_mean_size": 4.1, "mean_absolute_difference_in_changes_between_members_as_percent_of_their_mean_size": 8.3}, "LDA against r2SCAN": {"on_each_member's_sign": {"agree": 3, "disagree": 0}, "on_each_pair's_order": {"agree": 3, "disagree": 0}, "mean_difference": 38.0, "mean_absolute_difference_as_percent_of_the_mean_size": 2.0, "mean_absolute_difference_in_changes_between_members_as_percent_of_their_mean_size": 4.1}}}]}